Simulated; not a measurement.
{"material": "F-43m CdTe(110) on Cmce BaB₂Se₆(001)", "family": "junctions of semiconductors and insulators", "design": {"substrate": "BaB2Se6", "film": "CdTe", "fit": 1}, "method": "One abrupt interface between two stoichiometric slabs in vacuum, at 0 K, with the film strained to the substrate. Indices are on the axes of each space group's standard setting. Each crystal was relaxed beforehand in r²SCAN+rVV10 in VASP. The learned potential PET-MAD ranked its faces and endings, and with D3 chose the arrangement, and but for magnetic metals and some other magnets set the film's thinning and inner displacements and each slab's far face, which DFT holds as they are. r²SCAN+rVV10 in our DFT code (PAW, 480 eV, dipole correction) relaxed up to 6 Å on each side of the interface, and the same atoms of each slab alone, for up to three pairs of endings. The values are those of the pair with the highest work of separation less the cost of its two cuts, which is the potential's less what the bare slabs gain in DFT. Band edges are those of the unstrained bulk crystals in HSE06, plus any spin–orbit shift from r²SCAN in VASP, lined up by the atoms' potentials in each slab's middle, and followed to the interface along any field there.", "check_against_measurements": {"summary": "The valence offsets were compared with published measurements on 103 pairs, whatever face was measured, and the conduction offsets on 40, many of them derived from measured gaps. They were 0.91 and 0.93 eV off (root mean square). Half of the valence offsets were within 0.38 eV, but 19 missed by over 1 eV, and the worst by 3.9 eV. Sorted afterwards, those with a face that is said to be made neutral by a partly filled plane, or with a warning of a field, did no better than predicting no change, and those with a gap of over 6 eV were about 1.2 eV off. The work and the dipole are unchecked. About a fifth of the library was added after this comparison: most of its magnets, ordered alloys and semimetals, every crystal of over 24 atoms, and those with Pr, Nd or a noble gas.", "properties": {"valence offset": {"bar": "missed, with a mean error in a change of 0.92 eV, against a bar of 0.35 and 1.76 for predicting no change", "least_change_taken_as_resolved": "0.95 eV"}, "conduction offset": {"bar": "missed, with a mean error in a change of 0.70 eV, against a bar of 0.35 and 1.42 for predicting no change", "least_change_taken_as_resolved": "0.95 eV"}}}, "known_limit": "Our DFT code often warns that a k-mesh, which is shifted off Γ, lacks the crystal's symmetry. For 107 bulk crystals with that warning, the HSE06 gaps were within 0.1 eV of VASP's. Its effect on the slabs is untested.", "warnings": ["Nothing tests how far the two crystals would react in time, or whether this interface could be grown. Other faces, endings or oxygen contents can give very different values."], "substrate": {"formula": "BaB2Se6", "space_group": "Cmce", "lattice_lengths_A": [11.283, 7.697, 10.299], "face": "(001)", "cells_in_the_ending": 1, "outer_planes_before_relaxing": "Se, Se₂ at 0.5 Å, BaB₂ at 1.4 Å, Se₂ at 2.4 Å", "on_the_relaxed_bare_face": "each element's outermost atom lies at a depth of 0.0 Å for Se, 1.4 Å for B and 1.7 Å for Ba", "hse06_gap_eV": 2.59, "r2scan_rvv10_gap_without_spin_orbit_coupling_eV": 1.95, "spin_orbit_coupling_included": true, "bare_ionisation_energy_eV": 6.03, "bare_electron_affinity_eV": 3.44}, "film": {"formula": "CdTe", "space_group": "F-43m", "lattice_lengths_A": [6.527, 6.527, 6.527], "face": "(110)", "cells_in_the_ending": 1, "outer_planes_before_relaxing": "CdTe, CdTe at 2.3 Å", "on_the_relaxed_bare_face": "each element's outermost atom lies at a depth of 0.0 Å for Te and 0.8 Å for Cd", "note": "The lattice lengths are the unstrained crystal's, and the bare levels the strained film's.", "hse06_gap_eV": 1.29, "r2scan_rvv10_gap_without_spin_orbit_coupling_eV": 1.17, "spin_orbit_coupling_included": true, "bare_ionisation_energy_eV": 5.41, "bare_electron_affinity_eV": 4.11}, "fit": "3 cells of CdTe(110) on 2 of BaB₂Se₆(001), with [1-1-2] along [010], in 86.8 Å² and 132 atoms; the film is strained by −0.2% and −3.7% in the plane and +2.2% along its normal", "values": {"valence_offset_eV": 0.53, "conduction_offset_eV": -0.77, "work_of_separation_J_per_m2": 0.24, "shortest_distance_across_A": 2.9, "interface_dipole_eV": -0.1, "alignment": "straddling (type I), with the lower conduction edge in CdTe and the higher valence edge in CdTe"}, "standard_errors": {}, "definitions": {"valence_offset_eV": "The film's valence edge less the substrate's.", "conduction_offset_eV": "The film's conduction edge less the substrate's.", "work_of_separation_J_per_m2": "The energy to part the interface into two relaxed slabs, with the film still strained.", "shortest_distance_across_A": "The shortest distance between an atom of the substrate and one of the film.", "interface_dipole_eV": "How far joining raises the film's levels against the substrate's, from where a common vacuum level puts them."}, "search": ["the learned potential PET-MAD, with D3's dispersion, relaxed 32 placings, and has a work of separation of 0.23 J/m² for this one", "BaB₂Se₆ ends, before relaxing and in one cell of its face, in Se, Se₂ at 0.5 Å, BaB₂ at 1.4 Å, Se₂ at 2.4 Å", "CdTe ends, before relaxing and in one cell of its face, in CdTe, CdTe at 2.3 Å"], "other_endings": [], "bonding": "shortest distance across 2.90 Å (Cd–Se, the film's atom first); contacts within 1.17 times their covalent radii and 0.7 Å of both atoms' shortest: Cd–Se 1.2 per nm² at 2.90 Å, Te–Ba 1.2 per nm² at 3.78 Å", "structure": {"cell_A": [[-4.338, 6.359, 0.0], [-9.321, -6.359, 0.0], [0.0, 0.0, 56.0]], "symbols": "Se Se Se Ba B B Se Se Se Se Se Se Ba B B Se Se Se Se Se Se Ba B B Se Se Se Se Se Se Ba B B Se Se Se Se Se Se Ba B B Se Se Se Se Se Se Ba B B Se Se Se Se Se Se Ba B B Se Se Se Se Se Se Ba B B Se Se Se Cd Te Cd Te Cd Te Cd Te Cd Te Cd Te Cd Te Cd Te Cd Te Cd Te Cd Te Cd Te Cd Te Cd Te Cd Te Cd Te Cd Te Cd Te Cd Te Cd Te Cd Te Cd Te Cd Te Cd Te Cd Te Cd Te Cd Te Cd Te Cd Te Cd Te", "substrate_atoms": 72, "positions_from_the_learned_potential_A": [[-2.69, 3.94, 6.84], [-3.11, 0.76, 7.2], [-8.9, -3.19, 7.2], [-6.85, 0.02, 8.57], [-10.48, -2.41, 8.21], [-3.26, 2.52, 8.21], [-10.21, -0.62, 9.13], [-5.03, 2.91, 9.13], [-1.85, 2.71, 9.73], [-13.22, -0.64, 11.97], [-5.68, 2.51, 12.43], [-9.58, -0.15, 12.43], [-2.17, 3.18, 13.4], [-7.89, -0.72, 13.4], [-5.77, 0.72, 13.4], [-7.98, -2.51, 14.38], [-4.08, 0.15, 14.38], [-0.44, 0.64, 14.84], [-2.61, 3.82, 17.11], [-3.32, 0.67, 17.58], [-8.74, -3.02, 17.58], [-6.83, 0.0, 18.55], [-10.43, -2.46, 18.55], [-3.23, 2.46, 18.55], [-10.34, -0.67, 19.53], [-4.92, 3.02, 19.53], [-1.73, 2.54, 19.99], [-13.2, -0.62, 22.16], [-5.68, 2.38, 22.97], [-9.41, -0.02, 22.74], [-11.46, -3.22, 23.49], [-7.84, -0.74, 23.81], [-5.62, 0.62, 23.99], [-8.11, -2.54, 24.7], [-3.82, 0.11, 24.83], [-9.71, -5.66, 25.01], [-5.19, -2.42, 6.84], [-9.94, 0.76, 7.2], [-6.4, 3.17, 7.2], [-0.02, 0.02, 8.57], [-3.65, -2.41, 8.21], [-5.75, -3.84, 8.21], [-3.38, -0.62, 9.13], [-7.52, -3.45, 9.13], [-8.68, 2.71, 9.73], [-6.39, -0.64, 11.97], [-8.17, -3.85, 12.43], [-2.75, -0.15, 12.43], [-4.66, -3.18, 13.4], [-1.06, -0.72, 13.4], [-8.26, -5.64, 13.4], [-5.49, 3.85, 14.38], [-10.91, 0.15, 14.38], [-7.27, 0.64, 14.84], [-5.1, -2.54, 17.11], [-10.15, 0.67, 17.58], [-6.25, 3.33, 17.58], [0.0, 0.0, 18.55], [-3.6, -2.46, 18.55], [-10.06, 2.46, 18.55], [-3.51, -0.67, 19.53], [-7.41, -3.33, 19.53], [-8.56, 2.54, 19.99], [-6.25, -0.68, 22.49], [-8.12, -3.78, 22.67], [-2.77, -0.35, 22.72], [-8.98, 3.12, 23.95], [-5.34, 5.61, 23.64], [-8.22, -5.61, 23.58], [-5.26, 3.9, 24.76], [-10.9, 0.14, 24.57], [-7.2, 0.5, 25.36], [-2.28, 0.12, 48.33], [-9.54, -4.61, 49.16], [-4.99, 3.45, 46.67], [-4.27, 0.74, 46.52], [-2.73, 0.27, 44.23], [-9.69, -4.56, 44.23], [-8.22, -5.03, 41.87], [-4.2, 0.73, 41.87], [-2.73, 0.27, 39.51], [-9.69, -4.56, 39.51], [-4.9, 3.44, 37.15], [-4.2, 0.73, 37.15], [-2.73, 0.27, 34.79], [-9.69, -4.56, 34.79], [-4.9, 3.44, 32.44], [-4.2, 0.73, 32.44], [-2.7, 0.32, 30.1], [-9.61, -4.59, 30.04], [-4.54, 3.46, 28.32], [-4.18, 0.79, 27.82], [-8.28, 2.24, 48.33], [-6.21, 3.87, 49.16], [-6.65, -0.79, 46.67], [-5.93, -3.5, 46.52], [-8.73, 2.38, 44.23], [-6.37, 3.91, 44.23], [-4.9, 3.44, 41.87], [-5.86, -3.5, 41.87], [-8.73, 2.38, 39.51], [-6.37, 3.91, 39.51], [-6.56, -0.79, 37.15], [-5.86, -3.5, 37.15], [-8.73, 2.38, 34.79], [-6.37, 3.91, 34.79], [-6.56, -0.79, 32.44], [-5.86, -3.5, 32.44], [-8.86, 2.41, 29.97], [-6.49, 3.95, 30.18], [-6.48, -0.78, 27.86], [-5.74, -3.45, 27.5], [-9.94, -2.0, 48.33], [-7.87, -0.37, 49.16], [-8.31, -5.03, 46.67], [-11.93, -1.38, 46.52], [-10.39, -1.85, 44.23], [-8.03, -0.33, 44.23], [-6.56, -0.79, 41.87], [-11.86, -1.39, 41.87], [-10.39, -1.85, 39.51], [-8.03, -0.33, 39.51], [-8.22, -5.03, 37.15], [-11.86, -1.39, 37.15], [-10.39, -1.85, 34.79], [-8.03, -0.33, 34.79], [-8.22, -5.03, 32.44], [-11.86, -1.39, 32.44], [-10.39, -1.88, 30.07], [-8.08, -0.28, 30.1], [-7.81, -5.26, 28.0], [-11.6, -1.57, 27.57]], "relaxed_positions_A": [[-2.69, 3.94, 6.84], [-3.11, 0.76, 7.2], [-8.9, -3.19, 7.2], [-6.85, 0.02, 8.57], [-10.48, -2.41, 8.21], [-3.26, 2.52, 8.21], [-10.21, -0.62, 9.13], [-5.03, 2.91, 9.13], [-1.85, 2.71, 9.73], [-13.22, -0.64, 11.97], [-5.68, 2.51, 12.43], [-9.58, -0.15, 12.43], [-2.17, 3.18, 13.4], [-7.89, -0.72, 13.4], [-5.77, 0.72, 13.4], [-7.98, -2.51, 14.38], [-4.08, 0.15, 14.38], [-0.44, 0.64, 14.84], [-2.61, 3.82, 17.11], [-3.32, 0.67, 17.58], [-8.74, -3.02, 17.58], [-6.83, 0.0, 18.55], [-10.43, -2.46, 18.55], [-3.23, 2.46, 18.55], [-10.34, -0.67, 19.53], [-4.92, 3.02, 19.53], [-1.73, 2.54, 19.99], [-13.19, -0.64, 22.16], [-5.68, 2.39, 22.97], [-9.42, -0.05, 22.72], [-11.47, -3.22, 23.51], [-7.85, -0.75, 23.79], [-5.63, 0.61, 23.97], [-8.08, -2.55, 24.68], [-3.84, 0.1, 24.81], [-9.72, -5.65, 25.0], [-5.19, -2.42, 6.84], [-9.94, 0.76, 7.2], [-6.4, 3.17, 7.2], [-0.02, 0.02, 8.57], [-3.65, -2.41, 8.21], [-5.75, -3.84, 8.21], [-3.38, -0.62, 9.13], [-7.52, -3.45, 9.13], [-8.68, 2.71, 9.73], [-6.39, -0.64, 11.97], [-8.17, -3.85, 12.43], [-2.75, -0.15, 12.43], [-4.66, -3.18, 13.4], [-1.06, -0.72, 13.4], [-8.26, -5.64, 13.4], [-5.49, 3.85, 14.38], [-10.91, 0.15, 14.38], [-7.27, 0.64, 14.84], [-5.1, -2.54, 17.11], [-10.15, 0.67, 17.58], [-6.25, 3.33, 17.58], [0.0, 0.0, 18.55], [-3.6, -2.46, 18.55], [-10.06, 2.46, 18.55], [-3.51, -0.67, 19.53], [-7.41, -3.33, 19.53], [-8.56, 2.54, 19.99], [-6.26, -0.68, 22.46], [-8.11, -3.8, 22.66], [-2.76, -0.36, 22.7], [-8.99, 3.13, 23.88], [-5.33, 5.6, 23.64], [-8.22, -5.62, 23.58], [-5.27, 3.9, 24.77], [-10.89, 0.13, 24.57], [-7.22, 0.51, 25.34], [-2.29, 0.14, 48.34], [-9.55, -4.59, 49.17], [-5.0, 3.47, 46.68], [-4.28, 0.76, 46.53], [-2.74, 0.28, 44.23], [-9.7, -4.54, 44.23], [-8.23, -5.01, 41.88], [-4.21, 0.75, 41.88], [-2.74, 0.28, 39.52], [-9.7, -4.54, 39.52], [-4.91, 3.46, 37.16], [-4.21, 0.75, 37.16], [-2.74, 0.28, 34.8], [-9.7, -4.54, 34.8], [-4.91, 3.46, 32.44], [-4.21, 0.75, 32.44], [-2.7, 0.34, 30.12], [-9.61, -4.58, 30.04], [-4.56, 3.46, 28.34], [-4.18, 0.8, 27.83], [-8.29, 2.26, 48.34], [-6.22, 3.89, 49.17], [-6.66, -0.77, 46.68], [-5.94, -3.48, 46.53], [-8.74, 2.4, 44.23], [-6.38, 3.93, 44.23], [-4.91, 3.46, 41.88], [-5.87, -3.49, 41.88], [-8.74, 2.4, 39.52], [-6.38, 3.93, 39.52], [-6.57, -0.77, 37.16], [-5.87, -3.49, 37.16], [-8.74, 2.4, 34.8], [-6.38, 3.93, 34.8], [-6.57, -0.77, 32.44], [-5.87, -3.49, 32.44], [-8.88, 2.42, 29.98], [-6.5, 3.97, 30.19], [-6.49, -0.76, 27.84], [-5.74, -3.44, 27.5], [-9.95, -1.98, 48.34], [-7.88, -0.35, 49.17], [-8.32, -5.01, 46.68], [-11.94, -1.36, 46.53], [-10.4, -1.83, 44.23], [-8.04, -0.31, 44.23], [-6.57, -0.77, 41.88], [-11.87, -1.37, 41.88], [-10.4, -1.83, 39.52], [-8.04, -0.31, 39.52], [-8.23, -5.01, 37.16], [-11.87, -1.37, 37.16], [-10.4, -1.83, 34.8], [-8.04, -0.31, 34.8], [-8.23, -5.01, 32.44], [-11.87, -1.37, 32.44], [-10.41, -1.87, 30.08], [-8.08, -0.28, 30.1], [-7.81, -5.24, 27.99], [-11.62, -1.56, 27.58]], "largest_force_eV_per_A": 0.016}, "run_times": ["structure search with the learned potential PET-MAD and D3 (132 atoms): 334 s on 16 vCPUs (AMD EPYC).", "r²SCAN+rVV10 potentials and edges of a bulk crystal in our DFT code, 2 runs (2 to 18 atoms): 4 to 7 s each on 16 vCPUs (AMD EPYC).", "HSE06 band edges of a bulk crystal in our DFT code, 2 runs (2 to 18 atoms): 9 to 23 s each on 16 vCPUs (AMD EPYC, Intel Xeon).", "r²SCAN+rVV10 relaxation of a slab in our DFT code, 3 runs (60 to 132 atoms): 32 to 251 s each on 16 vCPUs (AMD EPYC, Intel Xeon).", "r²SCAN+rVV10 single point of a slab in our DFT code, 3 runs (60 to 132 atoms): 38 to 470 s each on 16 vCPUs (AMD EPYC, Intel Xeon)."]}